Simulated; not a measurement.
{"material": "Pnnm RuAs₂(010) on I4₁/amd CaCrO₄(110)", "family": "junctions of semiconductors and insulators", "design": {"substrate": "CaCrO4", "film": "RuAs2", "fit": 1}, "method": "One abrupt interface between two stoichiometric slabs in vacuum, at 0 K, with the film strained to the substrate. Indices are on the axes of each space group's standard setting. Each crystal was relaxed beforehand in r²SCAN+rVV10 in VASP. The learned potential PET-MAD ranked its faces and endings, and with D3 chose the arrangement, and but for magnetic metals and some other magnets set the film's thinning and inner displacements and each slab's far face, which DFT holds as they are. r²SCAN+rVV10 in our DFT code (PAW, 480 eV, dipole correction) relaxed up to 6 Å on each side of the interface, and the same atoms of each slab alone, for up to three pairs of endings. The values are those of the pair with the highest work of separation less the cost of its two cuts, which is the potential's less what the bare slabs gain in DFT. Band edges are those of the unstrained bulk crystals in HSE06, plus any spin–orbit shift from r²SCAN in VASP, lined up by the atoms' potentials in each slab's middle, and followed to the interface along any field there.", "check_against_measurements": {"summary": "The valence offsets were compared with published measurements on 103 pairs, whatever face was measured, and the conduction offsets on 40, many of them derived from measured gaps. They were 0.91 and 0.93 eV off (root mean square). Half of the valence offsets were within 0.38 eV, but 19 missed by over 1 eV, and the worst by 3.9 eV. Sorted afterwards, those with a face that is said to be made neutral by a partly filled plane, or with a warning of a field, did no better than predicting no change, and those with a gap of over 6 eV were about 1.2 eV off. The work and the dipole are unchecked. About a fifth of the library was added after this comparison: most of its magnets, ordered alloys and semimetals, every crystal of over 24 atoms, and those with Pr, Nd or a noble gas.", "properties": {"valence offset": {"bar": "missed, with a mean error in a change of 0.92 eV, against a bar of 0.35 and 1.76 for predicting no change", "least_change_taken_as_resolved": "0.95 eV"}, "conduction offset": {"bar": "missed, with a mean error in a change of 0.70 eV, against a bar of 0.35 and 1.42 for predicting no change", "least_change_taken_as_resolved": "0.95 eV"}}}, "known_limit": "Our DFT code often warns that a k-mesh, which is shifted off Γ, lacks the crystal's symmetry. For 107 bulk crystals with that warning, the HSE06 gaps were within 0.1 eV of VASP's. Its effect on the slabs is untested.", "warnings": ["Nothing tests how far the two crystals would react in time, or whether this interface could be grown. Other faces, endings or oxygen contents can give very different values."], "substrate": {"formula": "CaCrO4", "space_group": "I4_1/amd", "lattice_lengths_A": [7.217, 7.217, 6.256], "face": "(110)", "cells_in_the_ending": 1, "outer_planes_before_relaxing": "O₂, CaCr at 0.9 Å, O₂ at 1.9 Å, O₂ at 2.6 Å", "on_the_relaxed_bare_face": "each element's outermost atom lies at a depth of 0.0 Å for O, 0.9 Å for Cr and 1.1 Å for Ca", "hse06_gap_eV": 3.56, "r2scan_rvv10_gap_without_spin_orbit_coupling_eV": 2.47, "spin_orbit_coupling_included": false, "bare_ionisation_energy_eV": 8.54, "bare_electron_affinity_eV": 4.98}, "film": {"formula": "RuAs2", "space_group": "Pnnm", "lattice_lengths_A": [5.427, 6.193, 2.992], "face": "(010)", "cells_in_the_ending": 1, "outer_planes_before_relaxing": "As, Ru at 0.8 Å, As at 1.7 Å", "on_the_relaxed_bare_face": "each element's outermost atom lies at a depth of 0.0 Å for As and 1.0 Å for Ru", "note": "The lattice lengths are the unstrained crystal's, and the bare levels the strained film's.", "hse06_gap_eV": 1.0, "r2scan_rvv10_gap_without_spin_orbit_coupling_eV": 0.62, "spin_orbit_coupling_included": true, "bare_ionisation_energy_eV": 5.88, "bare_electron_affinity_eV": 4.88}, "fit": "2 cells of RuAs₂(010) on 1 of CaCrO₄(110), with [101] along [1-1-1], in 31.9 Å² and 96 atoms; the film is strained by +1.9% and −3.5% in the plane and +0.5% along its normal", "values": {"valence_offset_eV": 2.64, "conduction_offset_eV": 0.08, "work_of_separation_J_per_m2": 1.02, "shortest_distance_across_A": 2.25, "interface_dipole_eV": -0.02, "alignment": "between types I and II, as the two conduction edges are nearly level"}, "standard_errors": {}, "definitions": {"valence_offset_eV": "The film's valence edge less the substrate's.", "conduction_offset_eV": "The film's conduction edge less the substrate's.", "work_of_separation_J_per_m2": "The energy to part the interface into two relaxed slabs, with the film still strained.", "shortest_distance_across_A": "The shortest distance between an atom of the substrate and one of the film.", "interface_dipole_eV": "How far joining raises the film's levels against the substrate's, from where a common vacuum level puts them."}, "search": ["the learned potential PET-MAD, with D3's dispersion, relaxed 32 placings, and has a work of separation of 1.15 J/m² for this one", "CaCrO₄ ends, before relaxing and in one cell of its face, in O₂, CaCr at 0.9 Å, O₂ at 1.9 Å, O₂ at 2.6 Å", "RuAs₂ ends, before relaxing and in one cell of its face, in As, Ru at 0.8 Å, As at 1.7 Å"], "other_endings": [], "bonding": "shortest distance across 2.25 Å (Ru–O, the film's atom first); contacts within 1.17 times their covalent radii and 0.7 Å of both atoms' shortest: Ru–O 6.3 per nm² at 2.25–2.27 Å, As–Ca 6.3 per nm² at 2.95–2.96 Å", "structure": {"cell_A": [[5.986, 0.0, 0.0], [-2.716, 5.334, 0.0], [0.0, 0.0, 57.6]], "symbols": "O O Ca Cr O O O O Ca Cr O O O O Ca Cr O O O O Ca Cr O O O O Ca Cr O O O O Ca Cr O O O O Ca Cr O O O O Ca Cr O O As Ru As As Ru As As Ru As As Ru As As Ru As As Ru As As Ru As As Ru As As Ru As As Ru As As Ru As As Ru As As Ru As As Ru As As Ru As As Ru As", "substrate_atoms": 48, "positions_from_the_learned_potential_A": [[4.77, 1.31, 6.56], [-1.49, 4.01, 6.55], [0.27, 5.33, 7.62], [4.63, 2.66, 7.45], [3.27, 2.35, 8.36], [-0.01, 2.98, 8.37], [1.31, 0.36, 9.14], [1.95, 4.98, 9.15], [1.63, 2.67, 10.02], [3.27, 5.33, 10.06], [-0.25, 1.33, 10.98], [3.52, 4.0, 10.98], [0.54, 4.01, 11.67], [2.73, 1.33, 11.67], [-1.36, 2.67, 12.59], [2.99, -0.0, 12.59], [-1.04, 4.96, 13.52], [4.31, 0.38, 13.52], [2.95, 3.04, 14.22], [0.32, 2.29, 14.22], [0.0, 0.0, 15.14], [1.63, 2.67, 15.14], [1.37, 4.01, 16.07], [1.9, 1.32, 16.07], [4.89, 1.32, 16.77], [-1.62, 4.01, 16.77], [0.28, 5.33, 17.69], [-1.36, 2.67, 17.69], [3.31, 2.29, 18.62], [-0.04, 3.04, 18.62], [1.32, 0.38, 19.32], [1.95, 4.96, 19.32], [1.63, 2.67, 20.24], [0.0, 0.0, 20.24], [-0.26, 1.33, 21.18], [3.54, 4.01, 21.18], [0.56, 4.0, 21.88], [2.71, 1.33, 21.87], [-1.35, 2.67, 22.79], [2.98, 0.0, 22.77], [-1.03, 4.94, 23.7], [4.27, 0.41, 23.71], [2.94, 3.11, 24.47], [0.35, 2.23, 24.53], [5.96, 0.0, 25.11], [1.68, 2.64, 25.44], [1.32, 3.89, 26.47], [2.09, 1.34, 26.37], [1.17, 4.11, 51.05], [4.74, 0.91, 50.08], [1.01, 0.46, 49.35], [4.03, 0.46, 47.9], [1.8, 0.95, 47.07], [-0.41, 1.45, 46.23], [1.21, 4.1, 44.81], [4.8, 0.95, 43.97], [1.04, 0.47, 43.13], [4.03, 0.47, 41.69], [1.8, 0.95, 40.86], [-0.42, 1.44, 40.02], [1.21, 4.1, 38.58], [4.8, 0.95, 37.74], [1.04, 0.47, 36.91], [4.03, 0.47, 35.47], [1.8, 0.95, 34.63], [-0.42, 1.44, 33.79], [1.22, 4.11, 32.37], [4.79, 0.95, 31.54], [1.02, 0.47, 30.69], [3.98, 0.47, 29.28], [1.74, 0.91, 28.44], [-0.54, 1.45, 27.66], [2.53, 1.45, 51.05], [3.38, 3.58, 50.08], [-0.35, 3.13, 49.35], [2.67, 3.13, 47.9], [0.44, 3.61, 47.07], [-1.77, 4.11, 46.23], [2.57, 1.44, 44.81], [3.44, 3.62, 43.97], [-0.32, 3.14, 43.13], [2.68, 3.14, 41.69], [0.45, 3.62, 40.86], [-1.78, 4.11, 40.02], [2.57, 1.44, 38.58], [3.44, 3.62, 37.74], [-0.32, 3.14, 36.91], [2.68, 3.14, 35.47], [0.45, 3.62, 34.63], [-1.78, 4.11, 33.79], [2.56, 1.44, 32.36], [3.44, 3.61, 31.54], [-0.32, 3.15, 30.69], [2.67, 3.12, 29.27], [0.46, 3.59, 28.46], [-1.79, 4.05, 27.62]], "relaxed_positions_A": [[4.77, 1.31, 6.56], [-1.49, 4.01, 6.55], [0.27, 5.33, 7.62], [4.63, 2.66, 7.45], [3.27, 2.35, 8.36], [-0.01, 2.98, 8.37], [1.31, 0.36, 9.14], [1.95, 4.98, 9.15], [1.63, 2.67, 10.02], [3.27, 5.33, 10.06], [-0.25, 1.33, 10.98], [3.52, 4.0, 10.98], [0.54, 4.01, 11.67], [2.73, 1.33, 11.67], [-1.36, 2.67, 12.59], [2.99, 0.0, 12.59], [-1.04, 4.96, 13.52], [4.31, 0.38, 13.52], [2.95, 3.04, 14.22], [0.32, 2.29, 14.22], [0.0, 0.0, 15.14], [1.63, 2.67, 15.14], [1.37, 4.01, 16.07], [1.9, 1.32, 16.07], [4.89, 1.32, 16.77], [-1.62, 4.01, 16.77], [0.28, 5.33, 17.69], [-1.36, 2.67, 17.69], [3.31, 2.29, 18.62], [-0.04, 3.04, 18.62], [1.32, 0.38, 19.32], [1.95, 4.96, 19.32], [1.63, 2.67, 20.24], [0.0, 0.0, 20.24], [-0.27, 1.33, 21.17], [3.54, 4.0, 21.17], [0.55, 4.0, 21.86], [2.71, 1.33, 21.84], [-1.35, 2.66, 22.82], [2.98, 0.0, 22.76], [-1.04, 4.94, 23.67], [4.26, 0.41, 23.69], [2.92, 3.11, 24.42], [0.35, 2.22, 24.47], [5.94, -0.0, 25.14], [1.67, 2.63, 25.4], [1.32, 3.88, 26.41], [2.09, 1.32, 26.3], [1.19, 4.12, 51.07], [4.76, 0.91, 50.1], [1.03, 0.46, 49.37], [4.05, 0.47, 47.92], [1.82, 0.95, 47.09], [-0.39, 1.45, 46.25], [1.23, 4.11, 44.83], [4.82, 0.96, 43.99], [1.05, 0.48, 43.15], [4.05, 0.48, 41.71], [1.82, 0.96, 40.88], [-0.4, 1.45, 40.04], [1.23, 4.11, 38.6], [4.82, 0.96, 37.76], [1.05, 0.48, 36.93], [4.05, 0.48, 35.49], [1.82, 0.96, 34.65], [-0.4, 1.45, 33.81], [1.24, 4.11, 32.38], [4.81, 0.96, 31.55], [1.04, 0.47, 30.69], [4.0, 0.48, 29.3], [1.73, 0.9, 28.48], [-0.53, 1.47, 27.67], [2.55, 1.45, 51.07], [3.4, 3.58, 50.1], [-0.33, 3.13, 49.37], [2.69, 3.14, 47.92], [0.46, 3.62, 47.09], [-1.75, 4.12, 46.25], [2.59, 1.44, 44.83], [3.46, 3.62, 43.99], [-0.3, 3.14, 43.15], [2.69, 3.14, 41.71], [0.46, 3.62, 40.88], [-1.76, 4.11, 40.04], [2.59, 1.44, 38.6], [3.46, 3.62, 37.76], [-0.3, 3.14, 36.93], [2.69, 3.14, 35.49], [0.46, 3.62, 34.65], [-1.76, 4.11, 33.81], [2.58, 1.45, 32.37], [3.46, 3.62, 31.54], [-0.29, 3.15, 30.7], [2.71, 3.11, 29.26], [0.48, 3.6, 28.5], [-1.75, 4.05, 27.6]], "largest_force_eV_per_A": 0.06}, "run_times": ["structure search with the learned potential PET-MAD and D3 (96 atoms): 114 s on 16 vCPUs (Intel Xeon).", "r²SCAN+rVV10 potentials and edges of a bulk crystal in our DFT code, 2 runs (6 to 12 atoms): 6 to 9 s each on 16 vCPUs (AMD EPYC, Intel Xeon).", "HSE06 band edges of a bulk crystal in our DFT code, 2 runs (6 to 12 atoms): 8 to 11 s each on 16 vCPUs (AMD EPYC, Intel Xeon).", "r²SCAN+rVV10 relaxation of a slab in our DFT code, 3 runs (48 to 96 atoms): 60 to 595 s each on 16 vCPUs (Intel Xeon).", "r²SCAN+rVV10 single point of a slab in our DFT code, 3 runs (48 to 96 atoms): 54 to 132 s each on 16 vCPUs (Intel Xeon)."]}